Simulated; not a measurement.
{"formula": "Rb3LaAs2O6", "space_group": "P-3m1", "property": "band gap", "method": {"name": "HSE06, without phonons or spin–orbit coupling, but for the values that name the coupling", "program": "dft", "known_error": "In our tests on crystals other than halides to which it gave 4 to 6 eV, HSE06 missed 14 measured band gaps by 0.4 eV on average, nearly always too narrow, and 28 edges of absorption by as much, either way."}, "notes": ["HSE06's band edges were sought on its k-mesh, at points where the ground state's bands lie at or near their edges, and where its own levels pointed to a narrower gap. So a place that symmetry doesn't fix is usually taken from those bands, and is only rough.", "Coordinates of k are in the reciprocal axes of the conventional cell."], "structure": {"cell": {"a": 6.096, "c": 7.445}, "sites": [["Rb", "1a", 0, 0, 0], ["Rb", "2d", "1/3", "2/3", 0.3298], ["La", "1b", 0, 0, 0.5], ["As", "2d", "1/3", "2/3", 0.7969], ["O", "6i", 0.1843, 0.8157, 0.6893]], "relaxed_in": "r²SCAN", "starting_structure": "a guess, made by putting other elements into another crystal's structure, and relaxing or resizing it with learned potentials"}, "values": {"band_gap_eV": 4.81, "gap_type": "indirect", "valence_top_at": "Γ", "conduction_bottom_at": "K", "least_direct_gap_eV": 5.0, "least_direct_gap_at": "near k = (0.01, 0.4, 0.28)", "band_gap_with_spin_orbit_eV": 4.81}, "ground_state": {"method": "r²SCAN", "program": "dft", "energy_above_hull_meV_per_atom": 0, "band_gap_eV": 4.07, "magnetic_order": "none"}, "notes_on_the_results": {"notes": ["Spin–orbit coupling doesn't change the gap in r²SCAN on this structure, and so is taken not to change HSE06's."]}, "run_times": {"this_property": ["HSE06 single point with band energies (12 atoms, 18 k-points, bands at 3 k-points): 29 s on 16 vCPUs (Intel Xeon).", "r²SCAN+SOC single point with band energies (12 atoms, 36 k-points, with a search for the band edges over many further k-points): 15 s on 16 vCPUs (Intel Xeon).", "Together these used 12 vCPU-minutes.", "Of these, the runs added for a study of the band edges with spin–orbit coupling (methods run: r²SCAN+SOC) used 4.0 vCPU-minutes.", "A calculation may also rest on runs that weren't added for it."]}}